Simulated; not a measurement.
{"material": "Pm-3m CoGa(110) on Pm-3m Mg₃NF₃(100)", "family": "metals on semiconductors and insulators", "design": {"substrate": "Mg3NF3", "film": "CoGa", "fit": 1}, "method": "One abrupt interface between two stoichiometric slabs in vacuum, at 0 K, with the film strained to the substrate. Indices are on the axes of each space group's standard setting. Each crystal was relaxed beforehand in r²SCAN+rVV10 in VASP. The learned potential PET-MAD ranked its faces and endings, and with D3 chose the arrangement, and but for magnetic metals and some other magnets set the film's thinning and inner displacements and each slab's far face, which DFT holds as they are. r²SCAN+rVV10 in our DFT code (PAW, 480 eV, dipole correction) relaxed up to 6 Å on each side of the interface, and the same atoms of each slab alone, for up to three pairs of endings. The values are those of the pair with the highest work of separation less the cost of its two cuts, which is the potential's less what the bare slabs gain in DFT. Band edges are those of the unstrained bulk crystals in HSE06, plus any spin–orbit shift from r²SCAN in VASP, lined up by the atoms' potentials in each slab's middle, and followed to the interface along any field there.", "check_against_measurements": {"summary": "The barriers were compared with published measurements on 249 pairs, whatever face was measured and with a pair's two barriers related by its measured gap, and were 0.45 eV off for electrons and 0.53 for holes (root mean square), with the largest misses on wide gaps. Their differences between two substrates under one metal beat predicting none, though for electrons only narrowly without the gaps of over 5 eV, but those between two metals on one substrate didn't: they were 0.44 eV off against 0.38, though 70% of those measured at 0.2 eV or more had the right sign. The works were compared with those of 62 pairs, mostly from liquid drops on ceramics or glass and then raised by 28% (the median by which the solid metals' calculated surface energies exceed their liquids' measured surface tensions), and were 0.76 J/m² too high on average, most of all on nitrides, SiC and diamond, and their differences were worse than predicting none (1.04 against 0.54 J/m²). The dipole is unchecked. Where two metals' barriers were calculated to differ by 0.65 eV or more, the measured difference was typically a third of that, so a ranking of metals is the calculation's, and may not hold in real contacts. The 25 electron barriers that were calculated at 0.6 eV or less, with 1.5 eV or more for holes, were 0.5 eV too low on average. About a fifth of the library was added after this comparison: most of its magnets, ordered alloys and semimetals, every crystal of over 24 atoms, and those with Pr, Nd or a noble gas. Eleven electron barriers with those metals, seven of them Cr's, were then 0.77 eV off, or 0.43 without Cr on BN, which was 2.2 eV too low. Three more were stopped unfinished.", "properties": {"electron barrier": {"bar": "missed, with an error in a change of substrate of 0.63 eV, against a bar of 0.40 and 1.31 for predicting no change", "least_change_taken_as_resolved": "0.65 eV"}, "hole barrier": {"bar": "missed, with an error in a change of substrate of 0.80 eV, against a bar of 0.40 and 1.71 for predicting no change", "least_change_taken_as_resolved": "0.8 eV"}}, "failed": {"a barrier's change between two metals on one substrate": "an error of 0.44 eV, against a bar of 0.40 and 0.38 for predicting no change", "work of separation": "an error in a change of 1.04 J/m², against a bar of 0.45 and 0.54 for predicting no change"}}, "known_limit": "Against measurements of liquid metals on crystals with a gap, this method's works of separation did worse than predicting no change. They are those of ideal, clean faces, and can be many times the measured ones, above all on diamond, SiC and nitrides.", "warnings": ["CoGa is taken to have no magnetic order, and so has no spin here, whether or not r²SCAN would give it a moment.", "Nothing tests how far the two crystals would react in time, or whether this interface could be grown. Other faces, endings or oxygen contents can give very different values."], "substrate": {"formula": "Mg3NF3", "space_group": "Pm-3m", "lattice_lengths_A": [4.181, 4.181, 4.181], "face": "(100)", "cells_in_the_ending": 1, "outer_planes_before_relaxing": "Mg₂NF, MgF₂ at 2.1 Å", "on_the_relaxed_bare_face": "each element's outermost atom lies at a depth of 0.0 Å for F, 0.2 Å for Mg and 0.2 Å for N", "hse06_gap_eV": 5.48, "r2scan_rvv10_gap_without_spin_orbit_coupling_eV": 4.52, "spin_orbit_coupling_included": false, "bare_ionisation_energy_eV": 6.04, "bare_electron_affinity_eV": 0.56}, "film": {"formula": "CoGa", "space_group": "Pm-3m", "lattice_lengths_A": [2.836, 2.836, 2.836], "face": "(110)", "cells_in_the_ending": 1, "outer_planes_before_relaxing": "CoGa, CoGa at 2.0 Å", "on_the_relaxed_bare_face": "each element's outermost atom lies at a depth of 0.0 Å for Ga and 0.2 Å for Co", "note": "The lattice lengths are the unstrained crystal's, and the bare levels the strained film's.", "bare_work_function_eV": 5.04}, "fit": "3 cells of CoGa(110) on 2 of Mg₃NF₃(100), with [1-10] along [010], in 35.0 Å² and 106 atoms; the film is strained by +4.3% and −1.7% in the plane and −0.2% along its normal", "values": {"electron_barrier_eV": 2.64, "hole_barrier_eV": 2.84, "work_of_separation_J_per_m2": 0.95, "shortest_distance_across_A": 2.21, "interface_dipole_eV": 1.85}, "standard_errors": {}, "definitions": {"electron_barrier_eV": "The substrate's conduction edge less the Fermi level.", "hole_barrier_eV": "The Fermi level less the substrate's valence edge.", "work_of_separation_J_per_m2": "The energy to part the interface into two relaxed slabs, with the film still strained.", "shortest_distance_across_A": "The shortest distance between an atom of the substrate and one of the film.", "interface_dipole_eV": "How far joining raises the film's levels against the substrate's, from where a common vacuum level puts them."}, "search": ["the learned potential PET-MAD, with D3's dispersion, relaxed 32 placings of 2 pairs of endings, and has a work of separation of 1.25 J/m² for this one", "Mg₃NF₃ ends, before relaxing and in one cell of its face, in Mg₂NF, MgF₂ at 2.1 Å", "CoGa ends, before relaxing and in one cell of its face, in CoGa, CoGa at 2.0 Å"], "other_endings": ["in the same DFT with Mg₃NF₃ ending in MgF₂, Mg₂NF at 2.1 Å, which ranks 0.39 J/m² behind: electron barrier 4.34 eV, hole barrier 1.14 eV, dipole +0.86 eV and work of separation 0.56 J/m², with a bare ionisation energy of 5.32 eV for Mg₃NF₃ and Ga–F nearest across (its joined cell's furthest atom, of Ga, moved 0.19 Å)"], "bonding": "shortest distance across 2.21 Å (Co–N, the film's atom first); contacts within 1.17 times their covalent radii and 0.7 Å of both atoms' shortest: Co–N 5.7 per nm² at 2.21 Å, Co–Mg 8.6 per nm² at 2.61–2.73 Å, Ga–Mg 5.7 per nm² at 2.79 Å", "structure": {"cell_A": [[4.181, 0.0, 0.0], [0.0, 8.362, 0.0], [0.0, 0.0, 44.8]], "symbols": "Mg F F Mg Mg N F Mg F F Mg Mg N F Mg F F Mg Mg N F Mg F F Mg Mg N F Mg F F Mg Mg N F Mg F F Mg Mg N F Mg F F Mg Mg N F Mg F F Mg Mg N F Mg F F Mg Mg N F Mg F F Mg Mg N F Co Ga Co Ga Co Ga Co Ga Co Ga Co Ga Co Ga Co Ga Co Ga Co Ga Co Ga Co Ga Co Ga Co Ga Co Ga Co Ga Co Ga Co Ga", "substrate_atoms": 70, "positions_from_the_learned_potential_A": [[2.09, 2.09, 6.72], [2.08, 8.36, 6.65], [4.18, 2.09, 6.65], [4.18, 2.09, 8.75], [2.09, 8.36, 8.75], [2.09, 2.09, 8.78], [4.18, 8.36, 8.79], [2.09, 2.09, 10.87], [2.09, 8.36, 10.87], [4.18, 2.09, 10.87], [0.0, 2.09, 12.96], [2.09, 0.0, 12.96], [2.09, 2.09, 12.96], [0.0, 0.0, 12.96], [2.09, 2.09, 15.05], [2.09, 0.0, 15.05], [0.0, 2.09, 15.05], [0.0, 2.09, 17.14], [2.09, 0.0, 17.14], [2.09, 2.09, 17.14], [0.0, 0.0, 17.14], [2.09, 2.09, 19.24], [2.09, 0.0, 19.24], [0.0, 2.09, 19.24], [0.0, 2.09, 21.33], [2.09, 0.0, 21.33], [2.09, 2.1, 21.33], [0.0, 0.0, 21.34], [2.09, 2.11, 23.42], [2.09, 0.0, 23.4], [0.0, 2.12, 23.43], [0.01, 2.05, 25.5], [2.1, 0.0, 25.48], [2.1, 2.06, 25.57], [0.0, 0.0, 25.17], [2.09, 6.27, 6.72], [2.08, 4.18, 6.65], [4.18, 6.27, 6.65], [4.18, 6.27, 8.75], [2.09, 4.18, 8.75], [2.09, 6.27, 8.78], [4.18, 4.18, 8.79], [2.09, 6.27, 10.87], [2.09, 4.18, 10.87], [4.18, 6.27, 10.87], [0.0, 6.27, 12.96], [2.09, 4.18, 12.96], [2.09, 6.27, 12.96], [0.0, 4.18, 12.96], [2.09, 6.27, 15.05], [2.09, 4.18, 15.05], [0.0, 6.27, 15.05], [0.0, 6.27, 17.14], [2.09, 4.18, 17.14], [2.09, 6.27, 17.14], [0.0, 4.18, 17.14], [2.09, 6.27, 19.24], [2.09, 4.18, 19.24], [0.0, 6.27, 19.24], [0.0, 6.27, 21.33], [2.09, 4.18, 21.33], [2.09, 6.27, 21.33], [0.0, 4.18, 21.34], [2.09, 6.26, 23.42], [2.09, 4.18, 23.46], [0.0, 6.25, 23.43], [0.01, 6.31, 25.5], [2.1, 4.19, 25.64], [2.1, 6.31, 25.56], [0.01, 4.18, 25.35], [0.03, 6.97, 37.9], [2.12, 8.36, 38.15], [2.12, 6.96, 35.98], [0.03, 8.36, 36.01], [0.03, 6.97, 34.0], [2.12, 8.36, 34.02], [2.12, 7.0, 32.01], [0.03, 8.36, 32.02], [0.02, 7.01, 30.04], [2.11, 8.36, 29.81], [2.08, 6.78, 27.66], [4.18, 8.36, 27.96], [0.03, 1.39, 37.9], [2.12, 2.78, 38.15], [2.12, 1.39, 35.98], [0.03, 2.79, 36.01], [0.03, 1.39, 34.0], [2.12, 2.78, 34.02], [2.12, 1.36, 32.01], [0.03, 2.76, 32.04], [0.02, 1.35, 30.04], [2.11, 2.72, 30.04], [2.07, 1.58, 27.67], [4.18, 2.86, 28.13], [0.03, 4.18, 37.9], [2.12, 5.57, 38.15], [2.12, 4.18, 35.98], [0.03, 5.57, 36.01], [0.03, 4.18, 34.0], [2.12, 5.57, 34.02], [2.12, 4.18, 32.03], [0.03, 5.59, 32.04], [0.01, 4.18, 30.16], [2.11, 5.64, 30.04], [2.09, 4.18, 28.27], [4.18, 5.49, 28.13]], "relaxed_positions_A": [[2.09, 2.09, 6.72], [2.08, 8.36, 6.65], [4.18, 2.09, 6.65], [4.18, 2.09, 8.75], [2.09, 8.36, 8.75], [2.09, 2.09, 8.78], [4.18, 8.36, 8.79], [2.09, 2.09, 10.87], [2.09, 8.36, 10.87], [4.18, 2.09, 10.87], [0.0, 2.09, 12.96], [2.09, 0.0, 12.96], [2.09, 2.09, 12.96], [0.0, 0.0, 12.96], [2.09, 2.09, 15.05], [2.09, 0.0, 15.05], [0.0, 2.09, 15.05], [0.0, 2.09, 17.14], [2.09, 0.0, 17.14], [2.09, 2.09, 17.14], [0.0, 0.0, 17.14], [2.09, 2.09, 19.24], [2.09, 0.0, 19.24], [0.0, 2.09, 19.24], [0.0, 2.09, 21.33], [2.09, -0.0, 21.34], [2.09, 2.09, 21.34], [0.0, -0.0, 21.33], [2.09, 2.12, 23.43], [2.09, -0.0, 23.41], [0.0, 2.12, 23.43], [0.0, 2.07, 25.49], [2.09, -0.0, 25.49], [2.09, 2.05, 25.57], [0.0, -0.0, 25.2], [2.09, 6.27, 6.72], [2.08, 4.18, 6.65], [4.18, 6.27, 6.65], [4.18, 6.27, 8.75], [2.09, 4.18, 8.75], [2.09, 6.27, 8.78], [4.18, 4.18, 8.79], [2.09, 6.27, 10.87], [2.09, 4.18, 10.87], [4.18, 6.27, 10.87], [0.0, 6.27, 12.96], [2.09, 4.18, 12.96], [2.09, 6.27, 12.96], [0.0, 4.18, 12.96], [2.09, 6.27, 15.05], [2.09, 4.18, 15.05], [0.0, 6.27, 15.05], [0.0, 6.27, 17.14], [2.09, 4.18, 17.14], [2.09, 6.27, 17.14], [0.0, 4.18, 17.14], [2.09, 6.27, 19.24], [2.09, 4.18, 19.24], [0.0, 6.27, 19.24], [0.0, 6.27, 21.33], [2.09, 4.18, 21.34], [2.09, 6.27, 21.34], [0.0, 4.18, 21.33], [2.09, 6.24, 23.43], [2.09, 4.18, 23.46], [0.0, 6.25, 23.43], [0.0, 6.29, 25.49], [2.09, 4.18, 25.72], [2.09, 6.31, 25.57], [0.0, 4.18, 25.35], [0.01, 6.97, 37.96], [2.1, 8.36, 38.21], [2.1, 6.97, 36.04], [0.01, 8.36, 36.07], [0.01, 6.97, 34.06], [2.1, 8.36, 34.08], [2.1, 7.0, 32.05], [0.01, 8.36, 32.07], [0.01, 7.0, 30.08], [2.1, 8.36, 29.85], [2.08, 6.8, 27.73], [4.18, 8.36, 27.98], [0.01, 1.39, 37.96], [2.1, 2.79, 38.21], [2.1, 1.39, 36.04], [0.01, 2.79, 36.07], [0.01, 1.39, 34.06], [2.1, 2.79, 34.08], [2.1, 1.36, 32.05], [0.01, 2.76, 32.1], [0.01, 1.36, 30.08], [2.1, 2.73, 30.09], [2.08, 1.56, 27.73], [4.18, 2.88, 28.16], [0.01, 4.18, 37.96], [2.1, 5.57, 38.21], [2.1, 4.18, 36.04], [0.01, 5.57, 36.07], [0.01, 4.18, 34.06], [2.1, 5.57, 34.08], [2.1, 4.18, 32.09], [0.01, 5.6, 32.1], [0.01, 4.18, 30.21], [2.1, 5.63, 30.09], [2.09, 4.18, 28.32], [4.18, 5.48, 28.16]], "largest_force_eV_per_A": 0.009}, "run_times": ["structure search with the learned potential PET-MAD and D3 (106 atoms): 123 s on 16 vCPUs (Intel Xeon).", "r²SCAN+rVV10 potentials and edges of a bulk crystal in our DFT code (7 atoms): 17 s on 16 vCPUs (Intel Xeon).", "HSE06 band edges of a bulk crystal in our DFT code (7 atoms): 4 s on 16 vCPUs (Intel Xeon).", "r²SCAN+rVV10 relaxation of a slab in our DFT code, 5 runs (36 to 106 atoms): 25 to 186 s each on 16 vCPUs (AMD EPYC, Intel Xeon).", "r²SCAN+rVV10 single point of a slab in our DFT code, 5 runs (36 to 106 atoms): 35 to 197 s each on 16 vCPUs (AMD EPYC, Intel Xeon)."]}